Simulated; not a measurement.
{"series": "Solutes and the host's own atoms diffusing along the coincidence interface of Ru(0001) with two sheets of graphene", "what_changes": "the moving element", "about": "These values are gathered from the members' own records, and the series may have further members that aren't given here. A pair of members is compared in the methods that have both. The methods disagree on it if two put it in opposite orders, each by more than any stated margin, and it's otherwise too close to tell if one is within that margin. Signs are counted likewise. A percentage is null where the mean size is within the margin. Agreement between methods doesn't show that they're right.", "quantities": [{"quantity": "activation energy in the easiest direction, in eV", "methods_and_checks": ["r²SCAN+rVV10 forms and saddles in the DFT code, from a learned potential's search, with the other methods as single points on those structures, scaled to their own lattices. They're at 0 K, with one defect in a small periodic cell. Each activation energy counts from the lowest state in its own cell, so an interface that binds the mover can have a higher one than the crystal and still carry more. H, B, C, N and O were made to travel only as interstitials. Guests weren't tried inside the liner or cap. This sort missed its lab check, of activation energies along wires' interfaces. Differences between liners or caps were off by 0.39 eV, or 128% of their measured size. Real liners and caps are often amorphous, and ours are crystals."], "members": [{"member": "H", "note": "For H on a site, at the interface: in RPBE+D4, the program warns that its dispersion energy in the cell without the defect may not compare with other structures'. For H on a site, at the interface: in RPBE+D4, the program warns that its dispersion energy at its lowest form may not compare with other structures'. For H as an interstitial, at the interface: in RPBE+D4, the program warns that its dispersion energy in the cell without the defect may not compare with other structures'. For H as an interstitial, at the interface: in RPBE+D4, the program warns that its dispersion energy at its lowest form may not compare with other structures'. For H as an interstitial, at the interface: in RPBE+D4, the program warns that its dispersion energy at its highest point along [2-1-10] may not compare with other structures'.", "r²SCAN+rVV10": 1.03, "rev-vdW-DF2": 1.01, "RPBE+D4": 0.53}, {"member": "C", "note": "For C on a site, at the interface: in RPBE+D4, the program warns that its dispersion energy in the cell without the defect may not compare with other structures'. For C on a site, at the interface: in RPBE+D4, the program warns that its dispersion energy at its lowest form may not compare with other structures'. For C as an interstitial, at the interface: in RPBE+D4, the program warns that its dispersion energy in the cell without the defect may not compare with other structures'. For C as an interstitial, at the interface: in RPBE+D4, the program warns that its dispersion energy at its lowest form may not compare with other structures'. For C as an interstitial, at the interface: in RPBE+D4, the program warns that its dispersion energy at its highest point along [2-1-10] may not compare with other structures'.", "r²SCAN+rVV10": 1.1, "rev-vdW-DF2": 1.12, "RPBE+D4": 1.05}, {"member": "N", "note": "For N on a site, at the interface: in RPBE+D4, the program warns that its dispersion energy in the cell without the defect may not compare with other structures'. For N on a site, at the interface: in RPBE+D4, the program warns that its dispersion energy at its lowest form may not compare with other structures'. For N as an interstitial, at the interface: in RPBE+D4, the program warns that its dispersion energy in the cell without the defect may not compare with other structures'. For N as an interstitial, at the interface: in RPBE+D4, the program warns that its dispersion energy at its lowest form may not compare with other structures'. For N as an interstitial, at the interface: in RPBE+D4, the program warns that its dispersion energy at its highest point along [2-1-10] may not compare with other structures'.", "r²SCAN+rVV10": 2.32, "rev-vdW-DF2": 2.26, "RPBE+D4": 1.72}, {"member": "O", "note": "For O on a site, at the interface: in RPBE+D4, the program warns that its dispersion energy in the cell without the defect may not compare with other structures'. For O on a site, at the interface: in RPBE+D4, the program warns that its dispersion energy at its lowest form may not compare with other structures'. For O as an interstitial, at the interface: in RPBE+D4, the program warns that its dispersion energy in the cell without the defect may not compare with other structures'. For O as an interstitial, at the interface: in RPBE+D4, the program warns that its dispersion energy at its lowest form may not compare with other structures'. For O as an interstitial, at the interface: in RPBE+D4, the program warns that its dispersion energy at its highest point along [2-1-10] may not compare with other structures'.", "r²SCAN+rVV10": 2.38, "rev-vdW-DF2": 2.29, "RPBE+D4": 1.74}, {"member": "Ti", "note": "For Ti on a site, at the interface: in RPBE+D4, the program warns that its dispersion energy in the cell without the defect may not compare with other structures'. For Ti on a site, at the interface: in RPBE+D4, the program warns that its dispersion energy at its lowest form may not compare with other structures'. For Ti in place of Ru, with one Ru vacancy, at the interface: in RPBE+D4, the program warns that its dispersion energy in the cell without the defect may not compare with other structures'. For Ti in place of Ru, with one Ru vacancy, at the interface: in RPBE+D4, the program warns that its dispersion energy at its lowest form may not compare with other structures'. For Ti in place of Ru, with one Ru vacancy, at the interface: in RPBE+D4, the program warns that its dispersion energy at its highest point along [2-1-10] may not compare with other structures'.", "r²SCAN+rVV10": 3.25, "rev-vdW-DF2": 3.11, "RPBE+D4": 3.21}, {"member": "Co", "note": "For Co on a site, at the interface: in RPBE+D4, the program warns that its dispersion energy in the cell without the defect may not compare with other structures'. For Co on a site, at the interface: in RPBE+D4, the program warns that its dispersion energy at its lowest form may not compare with other structures'. For Co in place of Ru, with one Ru vacancy, at the interface: in RPBE+D4, the program warns that its dispersion energy in the cell without the defect may not compare with other structures'. For Co in place of Ru, with one Ru vacancy, at the interface: in RPBE+D4, the program warns that its dispersion energy at its lowest form may not compare with other structures'. For Co in place of Ru, with one Ru vacancy, at the interface: in RPBE+D4, the program warns that its dispersion energy at its highest point along [2-1-10] may not compare with other structures'. For Co as an interstitial, or on a site beside an interstitial Ru atom, at the interface: in RPBE+D4, the program warns that its dispersion energy in the cell without the defect may not compare with other structures'. For Co as an interstitial, or on a site beside an interstitial Ru atom, at the interface: in RPBE+D4, the program warns that its dispersion energy at its lowest form may not compare with other structures'.", "r²SCAN+rVV10": 3.11, "rev-vdW-DF2": 2.97}, {"member": "Cu", "note": "For Cu on a site, at the interface: in RPBE+D4, the program warns that its dispersion energy in the cell without the defect may not compare with other structures'. For Cu on a site, at the interface: in RPBE+D4, the program warns that its dispersion energy at its lowest form may not compare with other structures'. For Cu in place of Ru, with one Ru vacancy, at the interface: in RPBE+D4, the program warns that its dispersion energy in the cell without the defect may not compare with other structures'. For Cu in place of Ru, with one Ru vacancy, at the interface: in RPBE+D4, the program warns that its dispersion energy at its lowest form may not compare with other structures'. For Cu in place of Ru, with one Ru vacancy, at the interface: in RPBE+D4, the program warns that its dispersion energy at its highest point along [2-1-10] may not compare with other structures'.", "r²SCAN+rVV10": 3.2, "rev-vdW-DF2": 3.09, "RPBE+D4": 3.13}, {"member": "Mo", "note": "For Mo on a site, at the interface: in RPBE+D4, the program warns that its dispersion energy in the cell without the defect may not compare with other structures'. For Mo on a site, at the interface: in RPBE+D4, the program warns that its dispersion energy at its lowest form may not compare with other structures'. For Mo in place of Ru, with one Ru vacancy, at the interface: in RPBE+D4, the program warns that its dispersion energy in the cell without the defect may not compare with other structures'. For Mo in place of Ru, with one Ru vacancy, at the interface: in RPBE+D4, the program warns that its dispersion energy at its lowest form may not compare with other structures'. For Mo in place of Ru, with one Ru vacancy, at the interface: in RPBE+D4, the program warns that its dispersion energy at its highest point along [2-1-10] may not compare with other structures'.", "r²SCAN+rVV10": 3.49, "rev-vdW-DF2": 3.32, "RPBE+D4": 3.73}, {"member": "Ru's own atoms", "note": "For the Ru vacancy, at the interface: in RPBE+D4, the program warns that its dispersion energy in the cell without the defect may not compare with other structures'. For the Ru vacancy, at the interface: in RPBE+D4, the program warns that its dispersion energy at its lowest form may not compare with other structures'. For the Ru vacancy, at the interface: in RPBE+D4, the point that the search took for its top along [2-1-10] lies under its lowest form or another point of that route, so no barrier is given, nor any value that this route might decide. For the Ru vacancy, at the interface: in RPBE+D4, the program warns that its dispersion energy at its highest point along [2-1-10] may not compare with other structures'. For the Ru vacancy, at the interface: the final single point at its highest point along [2-1-10] is magnetic, which lowers it by 0.05 eV in r²SCAN+rVV10, and it wasn't relaxed in that state. For the Ru interstitial, at the interface: in RPBE+D4, the program warns that its dispersion energy in the cell without the defect may not compare with other structures'. For the Ru interstitial, at the interface: in RPBE+D4, the program warns that its dispersion energy at its lowest form may not compare with other structures'.", "r²SCAN+rVV10": 3.16, "rev-vdW-DF2": 3.06}, {"member": "Ta", "note": "For Ta on a site, at the interface: in RPBE+D4, the program warns that its dispersion energy in the cell without the defect may not compare with other structures'. For Ta on a site, at the interface: in RPBE+D4, the program warns that its dispersion energy at its lowest form may not compare with other structures'. For Ta in place of Ru, with one Ru vacancy, at the interface: in RPBE+D4, the program warns that its dispersion energy in the cell without the defect may not compare with other structures'. For Ta in place of Ru, with one Ru vacancy, at the interface: in RPBE+D4, the program warns that its dispersion energy at its lowest form may not compare with other structures'. For Ta in place of Ru, with one Ru vacancy, at the interface: in RPBE+D4, the program warns that its dispersion energy at its highest point along [2-1-10] may not compare with other structures'.", "r²SCAN+rVV10": 3.39, "rev-vdW-DF2": 3.27, "RPBE+D4": 3.46}, {"member": "W", "note": "For W on a site, at the interface: in RPBE+D4, the program warns that its dispersion energy in the cell without the defect may not compare with other structures'. For W on a site, at the interface: in RPBE+D4, the program warns that its dispersion energy at its lowest form may not compare with other structures'. For W in place of Ru, with one Ru vacancy, at the interface: in RPBE+D4, the program warns that its dispersion energy in the cell without the defect may not compare with other structures'. For W in place of Ru, with one Ru vacancy, at the interface: in RPBE+D4, the program warns that its dispersion energy at its lowest form may not compare with other structures'. For W in place of Ru, with one Ru vacancy, at the interface: in RPBE+D4, the program warns that its dispersion energy at its highest point along [2-1-10] may not compare with other structures'.", "r²SCAN+rVV10": 3.89, "rev-vdW-DF2": 3.66, "RPBE+D4": 4.11}], "agreement": {"margin": 0.05, "all methods": {"on_each_member's_sign": {"agree": 11, "disagree": 0}, "on_each_pair's_order": {"agree": 49, "disagree": 0, "too_close_to_tell": 6}}, "rev-vdW-DF2 against r²SCAN+rVV10": {"on_each_member's_sign": {"agree": 11, "disagree": 0}, "on_each_pair's_order": {"agree": 49, "disagree": 0, "too_close_to_tell": 6}, "mean_difference": -0.105, "mean_absolute_difference_as_percent_of_the_mean_size": 4.0, "mean_absolute_difference_in_changes_between_members_as_percent_of_their_mean_size": 7.6}, "RPBE+D4 against r²SCAN+rVV10": {"on_each_member's_sign": {"agree": 9, "disagree": 0}, "on_each_pair's_order": {"agree": 34, "disagree": 0, "too_close_to_tell": 2}, "mean_difference": -0.152, "mean_absolute_difference_as_percent_of_the_mean_size": 10.1, "mean_absolute_difference_in_changes_between_members_as_percent_of_their_mean_size": 33.1}}}, {"quantity": "segregation energy of the lowest state, in eV (negative where it's bound)", "methods_and_checks": ["r²SCAN+rVV10 forms and saddles in the DFT code, from a learned potential's search, with the other methods as single points on those structures, scaled to their own lattices. They're at 0 K, with one defect in a small periodic cell. Each activation energy counts from the lowest state in its own cell, so an interface that binds the mover can have a higher one than the crystal and still carry more. H, B, C, N and O were made to travel only as interstitials. Guests weren't tried inside the liner or cap. This sort missed its lab check, of activation energies along wires' interfaces. Differences between liners or caps were off by 0.39 eV, or 128% of their measured size. Real liners and caps are often amorphous, and ours are crystals."], "members": [{"member": "H", "note": "For H on a site, at the interface: in RPBE+D4, the program warns that its dispersion energy in the cell without the defect may not compare with other structures'. For H on a site, at the interface: in RPBE+D4, the program warns that its dispersion energy at its lowest form may not compare with other structures'. For H as an interstitial, at the interface: in RPBE+D4, the program warns that its dispersion energy in the cell without the defect may not compare with other structures'. For H as an interstitial, at the interface: in RPBE+D4, the program warns that its dispersion energy at its lowest form may not compare with other structures'. For H as an interstitial, at the interface: in RPBE+D4, the program warns that its dispersion energy at its highest point along [2-1-10] may not compare with other structures'.", "r²SCAN+rVV10": -0.49, "rev-vdW-DF2": -0.51, "RPBE+D4": -0.32}, {"member": "C", "note": "For C on a site, at the interface: in RPBE+D4, the program warns that its dispersion energy in the cell without the defect may not compare with other structures'. For C on a site, at the interface: in RPBE+D4, the program warns that its dispersion energy at its lowest form may not compare with other structures'. For C as an interstitial, at the interface: in RPBE+D4, the program warns that its dispersion energy in the cell without the defect may not compare with other structures'. For C as an interstitial, at the interface: in RPBE+D4, the program warns that its dispersion energy at its lowest form may not compare with other structures'. For C as an interstitial, at the interface: in RPBE+D4, the program warns that its dispersion energy at its highest point along [2-1-10] may not compare with other structures'.", "r²SCAN+rVV10": -0.24, "rev-vdW-DF2": -0.22, "RPBE+D4": -0.41}, {"member": "N", "note": "For N on a site, at the interface: in RPBE+D4, the program warns that its dispersion energy in the cell without the defect may not compare with other structures'. For N on a site, at the interface: in RPBE+D4, the program warns that its dispersion energy at its lowest form may not compare with other structures'. For N as an interstitial, at the interface: in RPBE+D4, the program warns that its dispersion energy in the cell without the defect may not compare with other structures'. For N as an interstitial, at the interface: in RPBE+D4, the program warns that its dispersion energy at its lowest form may not compare with other structures'. For N as an interstitial, at the interface: in RPBE+D4, the program warns that its dispersion energy at its highest point along [2-1-10] may not compare with other structures'.", "r²SCAN+rVV10": -1.83, "rev-vdW-DF2": -1.75, "RPBE+D4": -1.92}, {"member": "O", "note": "For O on a site, at the interface: in RPBE+D4, the program warns that its dispersion energy in the cell without the defect may not compare with other structures'. For O on a site, at the interface: in RPBE+D4, the program warns that its dispersion energy at its lowest form may not compare with other structures'. For O as an interstitial, at the interface: in RPBE+D4, the program warns that its dispersion energy in the cell without the defect may not compare with other structures'. For O as an interstitial, at the interface: in RPBE+D4, the program warns that its dispersion energy at its lowest form may not compare with other structures'. For O as an interstitial, at the interface: in RPBE+D4, the program warns that its dispersion energy at its highest point along [2-1-10] may not compare with other structures'.", "r²SCAN+rVV10": -2.98, "rev-vdW-DF2": -2.89, "RPBE+D4": -3.21}, {"member": "Ti", "note": "For Ti on a site, at the interface: in RPBE+D4, the program warns that its dispersion energy in the cell without the defect may not compare with other structures'. For Ti on a site, at the interface: in RPBE+D4, the program warns that its dispersion energy at its lowest form may not compare with other structures'. For Ti in place of Ru, with one Ru vacancy, at the interface: in RPBE+D4, the program warns that its dispersion energy in the cell without the defect may not compare with other structures'. For Ti in place of Ru, with one Ru vacancy, at the interface: in RPBE+D4, the program warns that its dispersion energy at its lowest form may not compare with other structures'. For Ti in place of Ru, with one Ru vacancy, at the interface: in RPBE+D4, the program warns that its dispersion energy at its highest point along [2-1-10] may not compare with other structures'.", "r²SCAN+rVV10": -0.93, "rev-vdW-DF2": -0.93, "RPBE+D4": -0.64}, {"member": "Co", "note": "For Co on a site, at the interface: in RPBE+D4, the program warns that its dispersion energy in the cell without the defect may not compare with other structures'. For Co on a site, at the interface: in RPBE+D4, the program warns that its dispersion energy at its lowest form may not compare with other structures'. For Co in place of Ru, with one Ru vacancy, at the interface: in RPBE+D4, the program warns that its dispersion energy in the cell without the defect may not compare with other structures'. For Co in place of Ru, with one Ru vacancy, at the interface: in RPBE+D4, the program warns that its dispersion energy at its lowest form may not compare with other structures'. For Co in place of Ru, with one Ru vacancy, at the interface: in RPBE+D4, the program warns that its dispersion energy at its highest point along [2-1-10] may not compare with other structures'. For Co as an interstitial, or on a site beside an interstitial Ru atom, at the interface: in RPBE+D4, the program warns that its dispersion energy in the cell without the defect may not compare with other structures'. For Co as an interstitial, or on a site beside an interstitial Ru atom, at the interface: in RPBE+D4, the program warns that its dispersion energy at its lowest form may not compare with other structures'.", "r²SCAN+rVV10": -0.57, "rev-vdW-DF2": -0.36, "RPBE+D4": -0.36}, {"member": "Cu", "note": "For Cu on a site, at the interface: in RPBE+D4, the program warns that its dispersion energy in the cell without the defect may not compare with other structures'. For Cu on a site, at the interface: in RPBE+D4, the program warns that its dispersion energy at its lowest form may not compare with other structures'. For Cu in place of Ru, with one Ru vacancy, at the interface: in RPBE+D4, the program warns that its dispersion energy in the cell without the defect may not compare with other structures'. For Cu in place of Ru, with one Ru vacancy, at the interface: in RPBE+D4, the program warns that its dispersion energy at its lowest form may not compare with other structures'. For Cu in place of Ru, with one Ru vacancy, at the interface: in RPBE+D4, the program warns that its dispersion energy at its highest point along [2-1-10] may not compare with other structures'."}, {"member": "Mo", "note": "For Mo on a site, at the interface: in RPBE+D4, the program warns that its dispersion energy in the cell without the defect may not compare with other structures'. For Mo on a site, at the interface: in RPBE+D4, the program warns that its dispersion energy at its lowest form may not compare with other structures'. For Mo in place of Ru, with one Ru vacancy, at the interface: in RPBE+D4, the program warns that its dispersion energy in the cell without the defect may not compare with other structures'. For Mo in place of Ru, with one Ru vacancy, at the interface: in RPBE+D4, the program warns that its dispersion energy at its lowest form may not compare with other structures'. For Mo in place of Ru, with one Ru vacancy, at the interface: in RPBE+D4, the program warns that its dispersion energy at its highest point along [2-1-10] may not compare with other structures'.", "r²SCAN+rVV10": -0.37, "rev-vdW-DF2": -0.34, "RPBE+D4": -0.33}, {"member": "Ta", "note": "For Ta on a site, at the interface: in RPBE+D4, the program warns that its dispersion energy in the cell without the defect may not compare with other structures'. For Ta on a site, at the interface: in RPBE+D4, the program warns that its dispersion energy at its lowest form may not compare with other structures'. For Ta in place of Ru, with one Ru vacancy, at the interface: in RPBE+D4, the program warns that its dispersion energy in the cell without the defect may not compare with other structures'. For Ta in place of Ru, with one Ru vacancy, at the interface: in RPBE+D4, the program warns that its dispersion energy at its lowest form may not compare with other structures'. For Ta in place of Ru, with one Ru vacancy, at the interface: in RPBE+D4, the program warns that its dispersion energy at its highest point along [2-1-10] may not compare with other structures'.", "RPBE+D4": -0.48}, {"member": "W", "note": "For W on a site, at the interface: in RPBE+D4, the program warns that its dispersion energy in the cell without the defect may not compare with other structures'. For W on a site, at the interface: in RPBE+D4, the program warns that its dispersion energy at its lowest form may not compare with other structures'. For W in place of Ru, with one Ru vacancy, at the interface: in RPBE+D4, the program warns that its dispersion energy in the cell without the defect may not compare with other structures'. For W in place of Ru, with one Ru vacancy, at the interface: in RPBE+D4, the program warns that its dispersion energy at its lowest form may not compare with other structures'. For W in place of Ru, with one Ru vacancy, at the interface: in RPBE+D4, the program warns that its dispersion energy at its highest point along [2-1-10] may not compare with other structures'.", "r²SCAN+rVV10": -0.4, "rev-vdW-DF2": -0.36, "RPBE+D4": -0.38}]}, {"quantity": "activation energy in the easiest direction less the perfect crystal's, in eV", "methods_and_checks": ["r²SCAN+rVV10 forms and saddles in the DFT code, from a learned potential's search, with the other methods as single points on those structures, scaled to their own lattices. They're at 0 K, with one defect in a small periodic cell. Each activation energy counts from the lowest state in its own cell, so an interface that binds the mover can have a higher one than the crystal and still carry more. H, B, C, N and O were made to travel only as interstitials. Guests weren't tried inside the liner or cap. This sort missed its lab check, of activation energies along wires' interfaces. Differences between liners or caps were off by 0.39 eV, or 128% of their measured size. Real liners and caps are often amorphous, and ours are crystals."], "members": [{"member": "H", "note": "For H on a site, at the interface: in RPBE+D4, the program warns that its dispersion energy in the cell without the defect may not compare with other structures'. For H on a site, at the interface: in RPBE+D4, the program warns that its dispersion energy at its lowest form may not compare with other structures'. For H as an interstitial, at the interface: in RPBE+D4, the program warns that its dispersion energy in the cell without the defect may not compare with other structures'. For H as an interstitial, at the interface: in RPBE+D4, the program warns that its dispersion energy at its lowest form may not compare with other structures'. For H as an interstitial, at the interface: in RPBE+D4, the program warns that its dispersion energy at its highest point along [2-1-10] may not compare with other structures'.", "r²SCAN+rVV10": 0.49, "rev-vdW-DF2": 0.52, "RPBE+D4": -0.01}, {"member": "C", "note": "For C on a site, at the interface: in RPBE+D4, the program warns that its dispersion energy in the cell without the defect may not compare with other structures'. For C on a site, at the interface: in RPBE+D4, the program warns that its dispersion energy at its lowest form may not compare with other structures'. For C as an interstitial, at the interface: in RPBE+D4, the program warns that its dispersion energy in the cell without the defect may not compare with other structures'. For C as an interstitial, at the interface: in RPBE+D4, the program warns that its dispersion energy at its lowest form may not compare with other structures'. For C as an interstitial, at the interface: in RPBE+D4, the program warns that its dispersion energy at its highest point along [2-1-10] may not compare with other structures'.", "r²SCAN+rVV10": -0.39, "rev-vdW-DF2": -0.34, "RPBE+D4": -0.45}, {"member": "N", "note": "For N on a site, at the interface: in RPBE+D4, the program warns that its dispersion energy in the cell without the defect may not compare with other structures'. For N on a site, at the interface: in RPBE+D4, the program warns that its dispersion energy at its lowest form may not compare with other structures'. For N as an interstitial, at the interface: in RPBE+D4, the program warns that its dispersion energy in the cell without the defect may not compare with other structures'. For N as an interstitial, at the interface: in RPBE+D4, the program warns that its dispersion energy at its lowest form may not compare with other structures'. For N as an interstitial, at the interface: in RPBE+D4, the program warns that its dispersion energy at its highest point along [2-1-10] may not compare with other structures'.", "r²SCAN+rVV10": 1.28, "rev-vdW-DF2": 1.28, "RPBE+D4": 0.78}, {"member": "O", "note": "For O on a site, at the interface: in RPBE+D4, the program warns that its dispersion energy in the cell without the defect may not compare with other structures'. For O on a site, at the interface: in RPBE+D4, the program warns that its dispersion energy at its lowest form may not compare with other structures'. For O as an interstitial, at the interface: in RPBE+D4, the program warns that its dispersion energy in the cell without the defect may not compare with other structures'. For O as an interstitial, at the interface: in RPBE+D4, the program warns that its dispersion energy at its lowest form may not compare with other structures'. For O as an interstitial, at the interface: in RPBE+D4, the program warns that its dispersion energy at its highest point along [2-1-10] may not compare with other structures'.", "r²SCAN+rVV10": 1.25, "rev-vdW-DF2": 1.28, "RPBE+D4": 0.79}, {"member": "Ti", "note": "For Ti on a site, at the interface: in RPBE+D4, the program warns that its dispersion energy in the cell without the defect may not compare with other structures'. For Ti on a site, at the interface: in RPBE+D4, the program warns that its dispersion energy at its lowest form may not compare with other structures'. For Ti in place of Ru, with one Ru vacancy, at the interface: in RPBE+D4, the program warns that its dispersion energy in the cell without the defect may not compare with other structures'. For Ti in place of Ru, with one Ru vacancy, at the interface: in RPBE+D4, the program warns that its dispersion energy at its lowest form may not compare with other structures'. For Ti in place of Ru, with one Ru vacancy, at the interface: in RPBE+D4, the program warns that its dispersion energy at its highest point along [2-1-10] may not compare with other structures'.", "r²SCAN+rVV10": -2.03, "rev-vdW-DF2": -1.93, "RPBE+D4": -2.22}, {"member": "Co", "note": "For Co on a site, at the interface: in RPBE+D4, the program warns that its dispersion energy in the cell without the defect may not compare with other structures'. For Co on a site, at the interface: in RPBE+D4, the program warns that its dispersion energy at its lowest form may not compare with other structures'. For Co in place of Ru, with one Ru vacancy, at the interface: in RPBE+D4, the program warns that its dispersion energy in the cell without the defect may not compare with other structures'. For Co in place of Ru, with one Ru vacancy, at the interface: in RPBE+D4, the program warns that its dispersion energy at its lowest form may not compare with other structures'. For Co in place of Ru, with one Ru vacancy, at the interface: in RPBE+D4, the program warns that its dispersion energy at its highest point along [2-1-10] may not compare with other structures'. For Co as an interstitial, or on a site beside an interstitial Ru atom, at the interface: in RPBE+D4, the program warns that its dispersion energy in the cell without the defect may not compare with other structures'. For Co as an interstitial, or on a site beside an interstitial Ru atom, at the interface: in RPBE+D4, the program warns that its dispersion energy at its lowest form may not compare with other structures'.", "r²SCAN+rVV10": -1.92, "rev-vdW-DF2": -1.93}, {"member": "Cu", "note": "For Cu on a site, at the interface: in RPBE+D4, the program warns that its dispersion energy in the cell without the defect may not compare with other structures'. For Cu on a site, at the interface: in RPBE+D4, the program warns that its dispersion energy at its lowest form may not compare with other structures'. For Cu in place of Ru, with one Ru vacancy, at the interface: in RPBE+D4, the program warns that its dispersion energy in the cell without the defect may not compare with other structures'. For Cu in place of Ru, with one Ru vacancy, at the interface: in RPBE+D4, the program warns that its dispersion energy at its lowest form may not compare with other structures'. For Cu in place of Ru, with one Ru vacancy, at the interface: in RPBE+D4, the program warns that its dispersion energy at its highest point along [2-1-10] may not compare with other structures'.", "r²SCAN+rVV10": -1.76, "rev-vdW-DF2": -1.66, "RPBE+D4": -2.04}, {"member": "Mo", "note": "For Mo on a site, at the interface: in RPBE+D4, the program warns that its dispersion energy in the cell without the defect may not compare with other structures'. For Mo on a site, at the interface: in RPBE+D4, the program warns that its dispersion energy at its lowest form may not compare with other structures'. For Mo in place of Ru, with one Ru vacancy, at the interface: in RPBE+D4, the program warns that its dispersion energy in the cell without the defect may not compare with other structures'. For Mo in place of Ru, with one Ru vacancy, at the interface: in RPBE+D4, the program warns that its dispersion energy at its lowest form may not compare with other structures'. For Mo in place of Ru, with one Ru vacancy, at the interface: in RPBE+D4, the program warns that its dispersion energy at its highest point along [2-1-10] may not compare with other structures'.", "r²SCAN+rVV10": -1.98, "rev-vdW-DF2": -1.92, "RPBE+D4": -1.96}, {"member": "Ru's own atoms", "note": "For the Ru vacancy, at the interface: in RPBE+D4, the program warns that its dispersion energy in the cell without the defect may not compare with other structures'. For the Ru vacancy, at the interface: in RPBE+D4, the program warns that its dispersion energy at its lowest form may not compare with other structures'. For the Ru vacancy, at the interface: in RPBE+D4, the point that the search took for its top along [2-1-10] lies under its lowest form or another point of that route, so no barrier is given, nor any value that this route might decide. For the Ru vacancy, at the interface: in RPBE+D4, the program warns that its dispersion energy at its highest point along [2-1-10] may not compare with other structures'. For the Ru vacancy, at the interface: the final single point at its highest point along [2-1-10] is magnetic, which lowers it by 0.05 eV in r²SCAN+rVV10, and it wasn't relaxed in that state. For the Ru interstitial, at the interface: in RPBE+D4, the program warns that its dispersion energy in the cell without the defect may not compare with other structures'. For the Ru interstitial, at the interface: in RPBE+D4, the program warns that its dispersion energy at its lowest form may not compare with other structures'.", "r²SCAN+rVV10": -2.35, "rev-vdW-DF2": -2.2}, {"member": "Ta", "note": "For Ta on a site, at the interface: in RPBE+D4, the program warns that its dispersion energy in the cell without the defect may not compare with other structures'. For Ta on a site, at the interface: in RPBE+D4, the program warns that its dispersion energy at its lowest form may not compare with other structures'. For Ta in place of Ru, with one Ru vacancy, at the interface: in RPBE+D4, the program warns that its dispersion energy in the cell without the defect may not compare with other structures'. For Ta in place of Ru, with one Ru vacancy, at the interface: in RPBE+D4, the program warns that its dispersion energy at its lowest form may not compare with other structures'. For Ta in place of Ru, with one Ru vacancy, at the interface: in RPBE+D4, the program warns that its dispersion energy at its highest point along [2-1-10] may not compare with other structures'.", "r²SCAN+rVV10": -1.95, "rev-vdW-DF2": -1.83, "RPBE+D4": -2.07}, {"member": "W", "note": "For W on a site, at the interface: in RPBE+D4, the program warns that its dispersion energy in the cell without the defect may not compare with other structures'. For W on a site, at the interface: in RPBE+D4, the program warns that its dispersion energy at its lowest form may not compare with other structures'. For W in place of Ru, with one Ru vacancy, at the interface: in RPBE+D4, the program warns that its dispersion energy in the cell without the defect may not compare with other structures'. For W in place of Ru, with one Ru vacancy, at the interface: in RPBE+D4, the program warns that its dispersion energy at its lowest form may not compare with other structures'. For W in place of Ru, with one Ru vacancy, at the interface: in RPBE+D4, the program warns that its dispersion energy at its highest point along [2-1-10] may not compare with other structures'.", "r²SCAN+rVV10": -1.62, "rev-vdW-DF2": -1.61, "RPBE+D4": -1.61}], "agreement": {"margin": 0.05, "all methods": {"on_each_member's_sign": {"agree": 10, "disagree": 0}, "on_each_pair's_order": {"agree": 46, "disagree": 2, "too_close_to_tell": 7}}, "rev-vdW-DF2 against r²SCAN+rVV10": {"on_each_member's_sign": {"agree": 11, "disagree": 0}, "on_each_pair's_order": {"agree": 48, "disagree": 0, "too_close_to_tell": 7}, "mean_difference": 0.0582, "mean_absolute_difference_as_percent_of_the_mean_size": 3.9, "mean_absolute_difference_in_changes_between_members_as_percent_of_their_mean_size": 4.1}, "RPBE+D4 against r²SCAN+rVV10": {"on_each_member's_sign": {"agree": 8, "disagree": 0}, "on_each_pair's_order": {"agree": 31, "too_close_to_tell": 4}, "mean_difference": -0.231, "mean_absolute_difference_as_percent_of_the_mean_size": 16.8, "mean_absolute_difference_in_changes_between_members_as_percent_of_their_mean_size": 15.7}}}, {"quantity": "activation energy of that mover's dilute flux in the easiest direction less the perfect crystal's, in eV (with the segregation energy counted)", "methods_and_checks": ["r²SCAN+rVV10 forms and saddles in the DFT code, from a learned potential's search, with the other methods as single points on those structures, scaled to their own lattices. They're at 0 K, with one defect in a small periodic cell. Each activation energy counts from the lowest state in its own cell, so an interface that binds the mover can have a higher one than the crystal and still carry more. H, B, C, N and O were made to travel only as interstitials. Guests weren't tried inside the liner or cap. This sort missed its lab check, of activation energies along wires' interfaces. Differences between liners or caps were off by 0.39 eV, or 128% of their measured size. Real liners and caps are often amorphous, and ours are crystals."], "members": [{"member": "H", "note": "For H on a site, at the interface: in RPBE+D4, the program warns that its dispersion energy in the cell without the defect may not compare with other structures'. For H on a site, at the interface: in RPBE+D4, the program warns that its dispersion energy at its lowest form may not compare with other structures'. For H as an interstitial, at the interface: in RPBE+D4, the program warns that its dispersion energy in the cell without the defect may not compare with other structures'. For H as an interstitial, at the interface: in RPBE+D4, the program warns that its dispersion energy at its lowest form may not compare with other structures'. For H as an interstitial, at the interface: in RPBE+D4, the program warns that its dispersion energy at its highest point along [2-1-10] may not compare with other structures'.", "r²SCAN+rVV10": -0.01, "rev-vdW-DF2": 0.0, "RPBE+D4": -0.33}, {"member": "C", "note": "For C on a site, at the interface: in RPBE+D4, the program warns that its dispersion energy in the cell without the defect may not compare with other structures'. For C on a site, at the interface: in RPBE+D4, the program warns that its dispersion energy at its lowest form may not compare with other structures'. For C as an interstitial, at the interface: in RPBE+D4, the program warns that its dispersion energy in the cell without the defect may not compare with other structures'. For C as an interstitial, at the interface: in RPBE+D4, the program warns that its dispersion energy at its lowest form may not compare with other structures'. For C as an interstitial, at the interface: in RPBE+D4, the program warns that its dispersion energy at its highest point along [2-1-10] may not compare with other structures'.", "r²SCAN+rVV10": -0.63, "rev-vdW-DF2": -0.56, "RPBE+D4": -0.86}, {"member": "N", "note": "For N on a site, at the interface: in RPBE+D4, the program warns that its dispersion energy in the cell without the defect may not compare with other structures'. For N on a site, at the interface: in RPBE+D4, the program warns that its dispersion energy at its lowest form may not compare with other structures'. For N as an interstitial, at the interface: in RPBE+D4, the program warns that its dispersion energy in the cell without the defect may not compare with other structures'. For N as an interstitial, at the interface: in RPBE+D4, the program warns that its dispersion energy at its lowest form may not compare with other structures'. For N as an interstitial, at the interface: in RPBE+D4, the program warns that its dispersion energy at its highest point along [2-1-10] may not compare with other structures'.", "r²SCAN+rVV10": -0.55, "rev-vdW-DF2": -0.47, "RPBE+D4": -1.14}, {"member": "O", "note": "For O on a site, at the interface: in RPBE+D4, the program warns that its dispersion energy in the cell without the defect may not compare with other structures'. For O on a site, at the interface: in RPBE+D4, the program warns that its dispersion energy at its lowest form may not compare with other structures'. For O as an interstitial, at the interface: in RPBE+D4, the program warns that its dispersion energy in the cell without the defect may not compare with other structures'. For O as an interstitial, at the interface: in RPBE+D4, the program warns that its dispersion energy at its lowest form may not compare with other structures'. For O as an interstitial, at the interface: in RPBE+D4, the program warns that its dispersion energy at its highest point along [2-1-10] may not compare with other structures'.", "r²SCAN+rVV10": -1.72, "rev-vdW-DF2": -1.61, "RPBE+D4": -2.42}, {"member": "Ti", "note": "For Ti on a site, at the interface: in RPBE+D4, the program warns that its dispersion energy in the cell without the defect may not compare with other structures'. For Ti on a site, at the interface: in RPBE+D4, the program warns that its dispersion energy at its lowest form may not compare with other structures'. For Ti in place of Ru, with one Ru vacancy, at the interface: in RPBE+D4, the program warns that its dispersion energy in the cell without the defect may not compare with other structures'. For Ti in place of Ru, with one Ru vacancy, at the interface: in RPBE+D4, the program warns that its dispersion energy at its lowest form may not compare with other structures'. For Ti in place of Ru, with one Ru vacancy, at the interface: in RPBE+D4, the program warns that its dispersion energy at its highest point along [2-1-10] may not compare with other structures'.", "r²SCAN+rVV10": -2.96, "rev-vdW-DF2": -2.87, "RPBE+D4": -2.86}, {"member": "Co", "note": "For Co on a site, at the interface: in RPBE+D4, the program warns that its dispersion energy in the cell without the defect may not compare with other structures'. For Co on a site, at the interface: in RPBE+D4, the program warns that its dispersion energy at its lowest form may not compare with other structures'. For Co in place of Ru, with one Ru vacancy, at the interface: in RPBE+D4, the program warns that its dispersion energy in the cell without the defect may not compare with other structures'. For Co in place of Ru, with one Ru vacancy, at the interface: in RPBE+D4, the program warns that its dispersion energy at its lowest form may not compare with other structures'. For Co in place of Ru, with one Ru vacancy, at the interface: in RPBE+D4, the program warns that its dispersion energy at its highest point along [2-1-10] may not compare with other structures'. For Co as an interstitial, or on a site beside an interstitial Ru atom, at the interface: in RPBE+D4, the program warns that its dispersion energy in the cell without the defect may not compare with other structures'. For Co as an interstitial, or on a site beside an interstitial Ru atom, at the interface: in RPBE+D4, the program warns that its dispersion energy at its lowest form may not compare with other structures'.", "r²SCAN+rVV10": -2.48, "rev-vdW-DF2": -2.29}, {"member": "Cu", "note": "For Cu on a site, at the interface: in RPBE+D4, the program warns that its dispersion energy in the cell without the defect may not compare with other structures'. For Cu on a site, at the interface: in RPBE+D4, the program warns that its dispersion energy at its lowest form may not compare with other structures'. For Cu in place of Ru, with one Ru vacancy, at the interface: in RPBE+D4, the program warns that its dispersion energy in the cell without the defect may not compare with other structures'. For Cu in place of Ru, with one Ru vacancy, at the interface: in RPBE+D4, the program warns that its dispersion energy at its lowest form may not compare with other structures'. For Cu in place of Ru, with one Ru vacancy, at the interface: in RPBE+D4, the program warns that its dispersion energy at its highest point along [2-1-10] may not compare with other structures'.", "r²SCAN+rVV10": -2.76, "rev-vdW-DF2": -2.66, "RPBE+D4": -3.06}, {"member": "Mo", "note": "For Mo on a site, at the interface: in RPBE+D4, the program warns that its dispersion energy in the cell without the defect may not compare with other structures'. For Mo on a site, at the interface: in RPBE+D4, the program warns that its dispersion energy at its lowest form may not compare with other structures'. For Mo in place of Ru, with one Ru vacancy, at the interface: in RPBE+D4, the program warns that its dispersion energy in the cell without the defect may not compare with other structures'. For Mo in place of Ru, with one Ru vacancy, at the interface: in RPBE+D4, the program warns that its dispersion energy at its lowest form may not compare with other structures'. For Mo in place of Ru, with one Ru vacancy, at the interface: in RPBE+D4, the program warns that its dispersion energy at its highest point along [2-1-10] may not compare with other structures'.", "r²SCAN+rVV10": -2.36, "rev-vdW-DF2": -2.26, "RPBE+D4": -2.29}, {"member": "Ta", "note": "For Ta on a site, at the interface: in RPBE+D4, the program warns that its dispersion energy in the cell without the defect may not compare with other structures'. For Ta on a site, at the interface: in RPBE+D4, the program warns that its dispersion energy at its lowest form may not compare with other structures'. For Ta in place of Ru, with one Ru vacancy, at the interface: in RPBE+D4, the program warns that its dispersion energy in the cell without the defect may not compare with other structures'. For Ta in place of Ru, with one Ru vacancy, at the interface: in RPBE+D4, the program warns that its dispersion energy at its lowest form may not compare with other structures'. For Ta in place of Ru, with one Ru vacancy, at the interface: in RPBE+D4, the program warns that its dispersion energy at its highest point along [2-1-10] may not compare with other structures'.", "r²SCAN+rVV10": -2.45, "rev-vdW-DF2": -2.37, "RPBE+D4": -2.55}, {"member": "W", "note": "For W on a site, at the interface: in RPBE+D4, the program warns that its dispersion energy in the cell without the defect may not compare with other structures'. For W on a site, at the interface: in RPBE+D4, the program warns that its dispersion energy at its lowest form may not compare with other structures'. For W in place of Ru, with one Ru vacancy, at the interface: in RPBE+D4, the program warns that its dispersion energy in the cell without the defect may not compare with other structures'. For W in place of Ru, with one Ru vacancy, at the interface: in RPBE+D4, the program warns that its dispersion energy at its lowest form may not compare with other structures'. For W in place of Ru, with one Ru vacancy, at the interface: in RPBE+D4, the program warns that its dispersion energy at its highest point along [2-1-10] may not compare with other structures'.", "r²SCAN+rVV10": -2.02, "rev-vdW-DF2": -1.97, "RPBE+D4": -1.99}], "agreement": {"margin": 0.05, "all methods": {"on_each_member's_sign": {"agree": 9, "disagree": 0}, "on_each_pair's_order": {"agree": 39, "disagree": 4, "too_close_to_tell": 2}}, "rev-vdW-DF2 against r²SCAN+rVV10": {"on_each_member's_sign": {"agree": 9, "disagree": 0}, "on_each_pair's_order": {"agree": 43, "disagree": 0, "too_close_to_tell": 2}, "mean_difference": 0.088, "mean_absolute_difference_as_percent_of_the_mean_size": 4.9, "mean_absolute_difference_in_changes_between_members_as_percent_of_their_mean_size": 4.2}, "RPBE+D4 against r²SCAN+rVV10": {"on_each_member's_sign": {"agree": 8, "disagree": 0}, "on_each_pair's_order": {"agree": 32, "disagree": 4}, "mean_difference": -0.227, "mean_absolute_difference_as_percent_of_the_mean_size": 15.8, "mean_absolute_difference_in_changes_between_members_as_percent_of_their_mean_size": 26.8}}}]}